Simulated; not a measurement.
{"formula": "CuBeCr4Se8", "space_group": "F-43m", "property": "magnetocrystalline anisotropy and orbital moments", "method": {"name": "r²SCAN with spin–orbit coupling, by second variation with a local stand-in for r²SCAN's exchange–correlation kernel in the spins' response", "program": "dft", "known_error": "We haven't tested its orbital moments against measurements."}, "notes": ["Orbital moments are means over a site's atoms, within atomic spheres, in second variation, and positive where parallel to the atom's spin.", "The finest k-mesh has 125 points, with 153 empty bands and a smearing of 0.1 eV.", "An element's sites are numbered as they come in the structure.", "The remaining notes are on the crystal's structure and ground state.", "Without a U, r²SCAN can turn an insulating sulfide or selenide with moments into a metal, as r²SCAN did GaV₄S₈ in our tests, though most such metals had no gap in HSE06 either.", "r²SCAN can give a metal moments that are too large, or that the real one lacks, and can choose the wrong order."], "structure": {"cell": {"a": 10.316}, "sites": [["Cu", "4a", 0, 0, 0], ["Be", "4c", 0.25, 0.25, 0.25], ["Cr", "16e", 0.6256, 0.6256, 0.6256], ["Se", "16e", 0.3783, 0.3783, 0.3783], ["Se", "16e", 0.8679, 0.8679, 0.8679]], "relaxed_in": "r²SCAN", "starting_structure": "a guess, made by putting other elements into another crystal's structure, and relaxing or resizing it with learned potentials"}, "values": {"anisotropy_constant_MJ_per_m3": null, "spin_magnetisation_T": 0.48, "orbital_moments_μB": {"spins along a": {"Cu": 0.005, "Cr": -0.007, "Se1": 0.008, "Se2": 0.008}}}, "ground_state": {"method": "r²SCAN", "program": "dft", "energy_above_hull_meV_per_atom": 9, "magnetic_order": "ferromagnetic"}, "notes_on_the_results": {"notes": ["Spin–orbit coupling is added to the collinear state by second variation. In r²SCAN the spin moments within atomic spheres are Cu −0.14, Cr 2.87, Se1 −0.10, Se2 −0.14 μB.", "The crystal and its order are cubic, so to second order in the coupling no direction is favoured. The fourth-order constant that is left isn't calculated. In a metal it is usually some hundredths of a MJ/m³, but can be much more where an atom has a large orbital moment.", "The remaining notes are on the crystal's structure and ground state.", "The ground state's Fermi level lies about 0.3 eV below a gap of about 0.7 eV, with 1 hole between them for every 14 atoms."]}, "run_times": {"this_property": ["r²SCAN single point with force-theorem magnetic anisotropy (14 atoms, 5×5×5 k-mesh, spin-polarised): 3.0 min on 4 vCPUs (Intel Xeon)."]}}